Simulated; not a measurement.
{"formula": "Y3TaO7", "space_group": "P-1", "property": "infrared spectrum", "method": {"name": "r²SCAN, from the harmonic vibrations at Γ and the Born charges", "program": "dft", "known_error": "In our tests of r²SCAN on 200 measured infrared and Raman lines of 41 crystals, half of the frequencies were within 1.6% and nine in ten within 7%, soft ones worst, but no intensity was compared with a measurement."}, "notes": ["By symmetry, the optical modes are 30Ag, seen in Raman spectra alone; and 33Au, seen in infrared spectra alone.", "Only a few kinds of bond are examined in naming a mode's motion, so it may also stretch others.", "The lines are at their harmonic, transverse frequencies. Stability away from Γ wasn't calculated. Intensities are areas, averaged over directions and for a mole of the formula as it's written. A relative one has the largest as 100, and is null where symmetry forbids the line. Only the main shares of the kinetic energy are given.", "The values leave out spin–orbit coupling.", "The remaining notes are on the crystal's structure and ground state.", "In a wide-gap oxide of Ti, V, Nb, Ta, Mo or W, the gap in r²SCAN is typically 0 to 15% below the measured edge of absorption, by our tests."], "caution": "Some of these results are doubtful; see the notes after them.", "values": {"infrared_active_lines": 33, "strongest_line_cm-1": 335, "its_intensity_km_per_mol": 1094, "total_intensity_km_per_mol": 12301, "highest_polar_longitudinal_frequency_cm-1": 764, "lines": [{"frequency_cm-1": 77, "symmetry": "Au", "relative_intensity": 4, "raman_active": false, "kinetic_energy": "Y 45%, Ta 40%"}, {"frequency_cm-1": 84, "symmetry": "Au", "relative_intensity": 8, "raman_active": false, "kinetic_energy": "Y 49%, Ta 35%, O 16%"}, {"frequency_cm-1": 105, "symmetry": "Au", "relative_intensity": 3, "raman_active": false, "kinetic_energy": "Ta 56%, Y 39%"}, {"frequency_cm-1": 116, "symmetry": "Ag", "relative_intensity": null, "raman_active": true, "kinetic_energy": "Y 73%, O 27%"}, {"frequency_cm-1": 125, "symmetry": "Ag", "relative_intensity": null, "raman_active": true, "kinetic_energy": "Y 91%"}, {"frequency_cm-1": 128, "symmetry": "Au", "relative_intensity": 11, "raman_active": false, "kinetic_energy": "Y 60%, Ta 22%, O 18%"}, {"frequency_cm-1": 129, "symmetry": "Ag", "relative_intensity": null, "raman_active": true, "kinetic_energy": "O 64%, Y 36%"}, {"frequency_cm-1": 135, "symmetry": "Au", "relative_intensity": 2, "raman_active": false, "kinetic_energy": "Y 66%, Ta 20%"}, {"frequency_cm-1": 141, "symmetry": "Au", "relative_intensity": 19, "raman_active": false, "kinetic_energy": "O 43%, Ta 34%, Y 24%"}, {"frequency_cm-1": 149, "symmetry": "Au", "relative_intensity": 24, "raman_active": false, "kinetic_energy": "Y 39%, Ta 38%, O 23%"}, {"frequency_cm-1": 157, "symmetry": "Ag", "relative_intensity": null, "raman_active": true, "kinetic_energy": "Y 96%"}, {"frequency_cm-1": 167, "symmetry": "Ag", "relative_intensity": null, "raman_active": true, "kinetic_energy": "Y 94%"}, {"frequency_cm-1": 169, "symmetry": "Au", "relative_intensity": 24, "raman_active": false, "kinetic_energy": "Y 56%, O 25%, Ta 20%"}, {"frequency_cm-1": 172, "symmetry": "Ag", "relative_intensity": null, "raman_active": true, "kinetic_energy": "Y 91%"}, {"frequency_cm-1": 177, "symmetry": "Au", "relative_intensity": 32, "raman_active": false, "kinetic_energy": "Ta 48%, Y 27%, O 25%"}, {"frequency_cm-1": 191, "symmetry": "Ag", "relative_intensity": null, "raman_active": true, "kinetic_energy": "Y 88%"}, {"frequency_cm-1": 198, "symmetry": "Au", "relative_intensity": 22, "raman_active": false, "kinetic_energy": "Y 62%, O 24%"}, {"frequency_cm-1": 213, "symmetry": "Au", "relative_intensity": 51, "raman_active": false, "kinetic_energy": "Y 47%, O 27%, Ta 26%"}, {"frequency_cm-1": 221, "symmetry": "Ag", "relative_intensity": null, "raman_active": true, "kinetic_energy": "Y 54%, O 46%"}, {"frequency_cm-1": 229, "symmetry": "Au", "relative_intensity": 44, "raman_active": false, "kinetic_energy": "Y 44%, O 38%, Ta 17%"}, {"frequency_cm-1": 236, "symmetry": "Ag", "relative_intensity": null, "raman_active": true, "kinetic_energy": "Y 91%"}, {"frequency_cm-1": 236, "symmetry": "Au", "relative_intensity": 58, "raman_active": false, "kinetic_energy": "O 61%, Y 31%"}, {"frequency_cm-1": 249, "symmetry": "Ag", "relative_intensity": null, "raman_active": true, "kinetic_energy": "O 65%, Y 35%"}, {"frequency_cm-1": 250, "symmetry": "Au", "relative_intensity": 46, "raman_active": false, "kinetic_energy": "O 49%, Y 42%"}, {"frequency_cm-1": 264, "symmetry": "Ag", "relative_intensity": null, "raman_active": true, "kinetic_energy": "Y 54%, O 46%"}, {"frequency_cm-1": 269, "symmetry": "Au", "relative_intensity": 18, "raman_active": false, "kinetic_energy": "O 69%, Y 16%"}, {"frequency_cm-1": 278, "symmetry": "Ag", "relative_intensity": null, "raman_active": true, "kinetic_energy": "O 67%, Y 33%"}, {"frequency_cm-1": 284, "symmetry": "Au", "relative_intensity": 96, "raman_active": false, "kinetic_energy": "O 81%"}, {"frequency_cm-1": 293, "symmetry": "Au", "relative_intensity": 34, "raman_active": false, "kinetic_energy": "O 79%, Ta 15%"}, {"frequency_cm-1": 294, "symmetry": "Ag", "relative_intensity": null, "raman_active": true, "kinetic_energy": "O 84%, Y 16%"}, {"frequency_cm-1": 302, "symmetry": "Au", "relative_intensity": 52, "raman_active": false, "kinetic_energy": "O 69%, Ta 17%"}, {"frequency_cm-1": 304, "symmetry": "Ag", "relative_intensity": null, "raman_active": true, "kinetic_energy": "O 91%"}, {"frequency_cm-1": 314, "symmetry": "Au", "relative_intensity": 88, "raman_active": false, "kinetic_energy": "O 68%, Y 23%"}, {"frequency_cm-1": 335, "symmetry": "Au", "relative_intensity": 100, "raman_active": false, "kinetic_energy": "O 83%"}, {"frequency_cm-1": 344, "symmetry": "Ag", "relative_intensity": null, "raman_active": true, "kinetic_energy": "O 92%"}, {"frequency_cm-1": 349, "symmetry": "Au", "relative_intensity": 35, "raman_active": false, "kinetic_energy": "O 94%"}, {"frequency_cm-1": 360, "symmetry": "Au", "relative_intensity": 23, "raman_active": false, "kinetic_energy": "O 87%"}, {"frequency_cm-1": 366, "symmetry": "Au", "relative_intensity": 18, "raman_active": false, "kinetic_energy": "O 93%"}, {"frequency_cm-1": 366, "symmetry": "Ag", "relative_intensity": null, "raman_active": true, "kinetic_energy": "O 92%"}, {"frequency_cm-1": 378, "symmetry": "Au", "relative_intensity": 61, "raman_active": false, "kinetic_energy": "O 80%"}, {"frequency_cm-1": 381, "symmetry": "Ag", "relative_intensity": null, "raman_active": true, "kinetic_energy": "O 97%"}, {"frequency_cm-1": 387, "symmetry": "Ag", "relative_intensity": null, "raman_active": true, "kinetic_energy": "O 96%"}, {"frequency_cm-1": 399, "symmetry": "Ag", "relative_intensity": null, "raman_active": true, "kinetic_energy": "O 98%"}, {"frequency_cm-1": 416, "symmetry": "Au", "relative_intensity": 12, "raman_active": false, "kinetic_energy": "O 91%"}, {"frequency_cm-1": 428, "symmetry": "Ag", "relative_intensity": null, "raman_active": true, "kinetic_energy": "O 99%"}, {"frequency_cm-1": 448, "symmetry": "Ag", "relative_intensity": null, "raman_active": true, "kinetic_energy": "O 97%"}, {"frequency_cm-1": 454, "symmetry": "Ag", "relative_intensity": null, "raman_active": true, "kinetic_energy": "O 99%"}, {"frequency_cm-1": 462, "symmetry": "Au", "relative_intensity": 59, "raman_active": false, "kinetic_energy": "O 93%"}, {"frequency_cm-1": 475, "symmetry": "Au", "relative_intensity": 22, "raman_active": false, "kinetic_energy": "O 90%", "motion": "stretches Ta–O"}, {"frequency_cm-1": 482, "symmetry": "Ag", "relative_intensity": null, "raman_active": true, "kinetic_energy": "O 98%"}, {"frequency_cm-1": 504, "symmetry": "Au", "relative_intensity": 3, "raman_active": false, "kinetic_energy": "O 95%"}, {"frequency_cm-1": 530, "symmetry": "Ag", "relative_intensity": null, "raman_active": true, "kinetic_energy": "O 99%", "motion": "stretches Ta–O"}, {"frequency_cm-1": 535, "symmetry": "Au", "relative_intensity": 23, "raman_active": false, "kinetic_energy": "O 97%", "motion": "stretches Ta–O"}, {"frequency_cm-1": 550, "symmetry": "Ag", "relative_intensity": null, "raman_active": true, "kinetic_energy": "O 98%"}, {"frequency_cm-1": 561, "symmetry": "Au", "relative_intensity": 22, "raman_active": false, "kinetic_energy": "O 97%"}, {"frequency_cm-1": 570, "symmetry": "Au", "relative_intensity": 26, "raman_active": false, "kinetic_energy": "O 96%", "motion": "stretches Ta–O"}, {"frequency_cm-1": 588, "symmetry": "Ag", "relative_intensity": null, "raman_active": true, "kinetic_energy": "O 98%"}, {"frequency_cm-1": 633, "symmetry": "Au", "relative_intensity": 25, "raman_active": false, "kinetic_energy": "O 98%"}, {"frequency_cm-1": 656, "symmetry": "Ag", "relative_intensity": null, "raman_active": true, "kinetic_energy": "O 100%", "motion": "stretches Ta–O"}, {"frequency_cm-1": 656, "symmetry": "Au", "relative_intensity": 62, "raman_active": false, "kinetic_energy": "O 99%", "motion": "stretches Ta–O"}, {"frequency_cm-1": 678, "symmetry": "Ag", "relative_intensity": null, "raman_active": true, "kinetic_energy": "O 100%", "motion": "stretches Ta–O"}, {"frequency_cm-1": 770, "symmetry": "Ag", "relative_intensity": null, "raman_active": true, "kinetic_energy": "O 100%", "motion": "stretches Ta–O"}, {"frequency_cm-1": 903, "symmetry": "Ag", "relative_intensity": null, "raman_active": true, "kinetic_energy": "O 100%", "motion": "stretches Ta–O"}]}, "structure": {"cell": {"a": 6.335, "b": 6.447, "c": 7.539, "alpha": 73.19, "beta": 89.79, "gamma": 82.39}, "sites": [["Y", "2i", 0.2633, 0.4634, 0.3838], ["Y", "2i", 0.2643, 0.4576, 0.8904], ["Y", "2i", 0.4555, 0.9927, 0.75], ["Ta", "1a", 0, 0, 0], ["Ta", "1b", 0, 0, 0.5], ["O", "2i", 0.0751, 0.6689, 0.1045], ["O", "2i", 0.079, 0.6768, 0.5542], ["O", "2i", 0.0863, 0.9599, 0.7607], ["O", "2i", 0.2906, 0.068, 0.0174], ["O", "2i", 0.2911, 0.0704, 0.4492], ["O", "2i", 0.443, 0.3474, 0.6647], ["O", "2i", 0.4602, 0.3612, 0.1595]], "relaxed_in": "r²SCAN", "starting_structure": "a guess, made by putting other elements into another crystal's structure, and relaxing or resizing it with learned potentials"}, "ground_state": {"method": "r²SCAN", "program": "dft", "energy_above_hull_meV_per_atom": 0, "magnetic_order": "none"}, "notes_on_the_results": {"notes": ["The second strongest line, at 284 cm⁻¹, is 96% as strong as the strongest, so a small error could make them change places.", "The Born charges, as means over directions and each element's atoms, are 3.86 for Y, 6.86 for Ta and −2.64 for O. A line's dipole needn't follow from the mean Born charges, since their principal values run from −5.26 to −1.36 for O."]}, "run_times": {"this_property": ["r²SCAN DFPT Γ-point phonons, permittivity and Born charges with their ground state (22 atoms, 36 k-points, further k-points of its own for the field's response): 60 s on 16 vCPUs (AMD EPYC)."]}}